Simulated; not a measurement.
{"series": "Thermal ALD from Rh(CH2CHCH2)(CO)2 and N2H4", "what_changes": "the film or its face", "about": "These values are gathered from the members' own records, and the series may have further members that aren't given here. A pair of members is compared in the methods that have both. The methods disagree on it if two put it in opposite orders, each by more than any stated margin, and it's otherwise too close to tell if one is within that margin. Signs are counted likewise. A percentage is null where the mean size is within the margin. Agreement between methods doesn't show that they're right.", "quantities": [{"quantity": "the lowest temperature at which the film grows, limited or not, in K", "methods_and_checks": ["Our own mean-field simulations of thermal ALD on one face of the film, every 25 °C from 50 to 650 °C, with rate constants from plane-wave DFT: rev-vdW-DF2's structures and vibrations, and each functional's single points. Doses are 10 Pa of the precursor for 2 s and 100 Pa of each co-reactant for 10 s. optB88-vdW is close kin to rev-vdW-DF2, and RPBE has no dispersion, which can give a molecule a false barrier to landing. The model has only the film's own surface and buries free carbon only where a quantity says so, so it can miss the decomposition that ends a real window. It assumes that by-products never return, so that an uphill cycle can run, that a dose of Si or B limits itself, and that just one layer of a compound film can react in a cycle, and mixes freely. It also assumes that H and a co-reactant's own species don't crowd the precursor's, though in DFT's layers they do. Many windows rest on that, so a note gives rev-vdW-DF2's value with shared crowding where it differs. Each cycle has its own list of steps, whose choice can change a carbon-bearing precursor's growth hundreds of times, and decide whether there is any. A full layer can jam, since a step's products need their whole size in it, which can give a false lack of growth. Growth can be very sensitive to those sizes: making one residue 7% smaller cut one cycle's a hundredfold, and giving fragments that differ only in H their own sizes, in place of one, moved some onsets by over 200 K, in several functionals alike. Growth counts as the film's where it's near its composition, the precursor doesn't go on depositing with its residues, and no one foreign solid stays favoured, with over one atom a nm² of its foreign elements on the face, through all the doses (in unlimited growth, the precursor's) of the last cycle, or of most of the last ones where they swing. One usually is after some dose, so a real film may be impure. Growth doesn't count as self-limited where a longer dose of the precursor, or of a co-reactant with Al or Zn, was found to raise the deposit steeply, to several layers. All four functionals put every checked deposition from a halide, a carbonyl or RuO4 too far uphill, by about half of its enthalpy's mean size, so a lack of growth, or etching, may be false even where they agree. This model missed our pass mark against published processes (70% of each outcome right, and temperatures within 50 K, better than guessing their median and 75% in order). So did an earlier version, whose cases guided its changes. It ran at its own doses, on flat faces, and is fitted to no case, but wasn't built blind to any. Growth counted, self-limited or not, at any temperature that the paper tried, unless one foreign solid stayed favoured. The figures are rev-vdW-DF2's. Its new cases are too few for a pass. Of 6 processes that grew the metal, it grew it in 3, but all of those are just old cases with one more dose. In 6 that grew an oxide or a nitride, it grew no metal, but nothing else either. For 7 precursors, its temperatures of decomposition were a mean 219 K from the published ones (42% of the absolute temperature; +162 K with its sign), or 120 K (23%; +40 K) if their carbon can become graphite, against 85 K for guessing their median. Many of the published ones are only upper bounds, and one is disputed. On the old cases, which are no test of the changes, it grew the metal in 19 of the 24 that did (RPBE in 4, and rev-vdW-DF2 in 2 if every adsorbate crowds every other), and wrongly in 3 of the 11 that didn't. It was off by 78 K (16%; +58 K) in 18 lowest reported temperatures of growth, against 47 K for guessing, and by 267 K (50%; +255 K) in 8 of decomposition, or 126 K (24%; +37 K) with graphite, against 86 K. Temperatures outside 50 to 650 °C count as those ends, and without graphite 9 of the 15 precursors didn't decompose below 650 °C. Most of the processes that grew the metal burn the ligands of Ru, Rh or Ir, and none confirms the model's growth from a chloride, or of a silicide or an aluminide. The model also missed our pass mark on published processes for Co, Cu, Ni, Pt, W and four nitrides, with no silicide or aluminide among them. They were listed beforehand, but the model was then changed after runs on closely related cycles, and a few weren't calculated. In rev-vdW-DF2 it grew the metal in 13 of 15 that did (7 if every adsorbate crowds every other, and 4 in RPBE), though two of those were only a Cu precursor's own decomposition. The count stayed at 13 until more of nitrogen's steps were added, which made it 14, but that came after these results had been seen, so the gain is no test. It grew the metal in just 2 of 12 more that had been set aside as poorer tests. It grew a conducting nitride in 2 of 10 that did, and only from 450 °C. Of 28 that gave an oxide, another nitride or nothing, it wrongly grew the conductor in 11 (4 with that crowding), and nothing in 14. With O₂ or O₃ as the only co-reactant, all 12 processes of Co, Cu, Ni and W really gave oxides, but it gave the metal in 7. It was off by a mean 122 K (23% of the absolute temperature; +89 K with its sign) in 11 lowest reported temperatures of growth, most of all on the nitrides, against 79 K for guessing their median. In 11 temperatures of decomposition, many only bounds and none on Cu or Ni, it was off by 264 K (51%; +264 K), or 135 K (26%; +84 K) with graphite, against 66 K. Those figures count as 650 °C the 2 that didn't grow below that, and the 7 that didn't decompose (1 with graphite)."], "members": [{"member": "Rh(100)", "note": "With shared crowding, 798 K. The cycles already deposit from 623 K in rev-vdW-DF2 (solid C), 548 K in r²SCAN+rVV10 (solid C), 623 K in optB88-vdW (solid C) and 698 K in RPBE (solid C), and only the favouring of that solid keeps this from counting. How much of it would form wasn't calculated. The precursor's carbon has no sink in the model's main runs, so any that stays shuts the face, and limits the growth by assumption. A lack of deposition by the precursor alone, or a window's upper end, is therefore no sign that it's stable. In the other limit, if its carbon can also become graphite with no barrier, which may be too easy, the precursor alone first goes on depositing at 175 °C in rev-vdW-DF2. Only bare C atoms and chains become graphite, so any other fragments can jam the face, and delay that by over 100 K. Near or below the simulated amounts of C*, DFT's layers rebuild the face or react, so their saturation is unsure, and a real face may go on reacting.", "rev-vdW-DF2": 698.0, "r²SCAN+rVV10": 723.0, "optB88-vdW": 698.0, "RPBE": 748.0}, {"member": "Rh(111)", "note": "None up to 923 K in r²SCAN+rVV10, optB88-vdW and RPBE. With shared crowding, none. The cycles already deposit from 498 K in rev-vdW-DF2 (solid C), 498 K in r²SCAN+rVV10 (solid C), 473 K in optB88-vdW (solid C) and 473 K in RPBE (solid C), and only the favouring of that solid keeps this from counting. How much of it would form wasn't calculated. At 250 °C rev-vdW-DF2 favours solid C after Rh(CH2CHCH2)(CO)2, by 1.20 eV an atom. The model keeps such atoms on top, for another dose to remove, so a real film may be less pure, or that solid. The precursor's carbon has no sink in the model's main runs, so any that stays shuts the face, and limits the growth by assumption. A lack of deposition by the precursor alone, or a window's upper end, is therefore no sign that it's stable. In the other limit, if its carbon can also become graphite with no barrier, which may be too easy, the precursor alone first goes on depositing at 200 °C in rev-vdW-DF2. Only bare C atoms and chains become graphite, so any other fragments can jam the face, and delay that by over 100 K. Growth counts as self-limited at 250 °C in rev-vdW-DF2, though it's unlimited at a lower temperature. Only thresholds tell the two apart, so it may still rise in step with the dose.", "rev-vdW-DF2": 523.0}, {"member": "Rh(211)", "note": "With shared crowding, none. The cycles already deposit from 348 K in rev-vdW-DF2 (solid C), 373 K in r²SCAN+rVV10 (solid C), 348 K in optB88-vdW (solid C) and 323 K in RPBE (solid C), and only the favouring of that solid keeps this from counting. How much of it would form wasn't calculated. At 375 °C rev-vdW-DF2 favours solid C after Rh(CH2CHCH2)(CO)2, by 1.14 eV an atom. The model keeps such atoms on top, for another dose to remove, so a real film may be less pure, or that solid. In the model all sites are alike, and each fragment and top has the best place that was found, so on this face every site can act as the step's edge, and the terraces have no paths of their own. As the precursor lands, a ligand already lets go of much of its hold on the metal, so its binding includes that, and its first barriers aren't those of the whole molecule. Whether a search finds such a form is partly chance, and can make similar precursors' binding differ by over 2 eV. The precursor's carbon has no sink in the model's main runs, so any that stays shuts the face, and limits the growth by assumption. A lack of deposition by the precursor alone, or a window's upper end, is therefore no sign that it's stable. In the other limit, if its carbon can also become graphite with no barrier, which may be too easy, the precursor alone first goes on depositing at 200 °C in rev-vdW-DF2. Only bare C atoms and chains become graphite, so any other fragments can jam the face, and delay that by over 100 K.", "rev-vdW-DF2": 598.0, "r²SCAN+rVV10": 573.0, "optB88-vdW": 523.0, "RPBE": 548.0}], "agreement": {"all methods but RPBE": {"on_each_member's_sign": {"agree": 2, "disagree": 0}, "on_each_pair's_order": {"agree": 1, "disagree": 0}}, "all methods": {"on_each_member's_sign": {"agree": 2, "disagree": 0}, "on_each_pair's_order": {"agree": 1, "disagree": 0}}, "r²SCAN+rVV10 against rev-vdW-DF2": {"on_each_member's_sign": {"agree": 2, "disagree": 0}, "on_each_pair's_order": {"agree": 1, "disagree": 0}, "mean_difference": 0.0, "mean_absolute_difference_as_percent_of_the_mean_size": 3.9, "mean_absolute_difference_in_changes_between_members_as_percent_of_their_mean_size": 50.0}, "optB88-vdW against rev-vdW-DF2": {"on_each_member's_sign": {"agree": 2, "disagree": 0}, "on_each_pair's_order": {"agree": 1, "disagree": 0}, "mean_difference": -37.5, "mean_absolute_difference_as_percent_of_the_mean_size": 5.8, "mean_absolute_difference_in_changes_between_members_as_percent_of_their_mean_size": 75.0}, "RPBE against rev-vdW-DF2": {"on_each_member's_sign": {"agree": 2, "disagree": 0}, "on_each_pair's_order": {"agree": 1, "disagree": 0}, "mean_difference": 0.0, "mean_absolute_difference_as_percent_of_the_mean_size": 7.7, "mean_absolute_difference_in_changes_between_members_as_percent_of_their_mean_size": 100.0}}}, {"quantity": "the lowest temperature at which the precursor by itself goes on depositing its metal, or a carbide, nitride, oxide or phosphide of it, in K", "methods_and_checks": ["Our own mean-field simulations of thermal ALD on one face of the film, every 25 °C from 50 to 650 °C, with rate constants from plane-wave DFT: rev-vdW-DF2's structures and vibrations, and each functional's single points. Doses are 10 Pa of the precursor for 2 s and 100 Pa of each co-reactant for 10 s. optB88-vdW is close kin to rev-vdW-DF2, and RPBE has no dispersion, which can give a molecule a false barrier to landing. The model has only the film's own surface and buries free carbon only where a quantity says so, so it can miss the decomposition that ends a real window. It assumes that by-products never return, so that an uphill cycle can run, that a dose of Si or B limits itself, and that just one layer of a compound film can react in a cycle, and mixes freely. It also assumes that H and a co-reactant's own species don't crowd the precursor's, though in DFT's layers they do. Many windows rest on that, so a note gives rev-vdW-DF2's value with shared crowding where it differs. Each cycle has its own list of steps, whose choice can change a carbon-bearing precursor's growth hundreds of times, and decide whether there is any. A full layer can jam, since a step's products need their whole size in it, which can give a false lack of growth. Growth can be very sensitive to those sizes: making one residue 7% smaller cut one cycle's a hundredfold, and giving fragments that differ only in H their own sizes, in place of one, moved some onsets by over 200 K, in several functionals alike. Growth counts as the film's where it's near its composition, the precursor doesn't go on depositing with its residues, and no one foreign solid stays favoured, with over one atom a nm² of its foreign elements on the face, through all the doses (in unlimited growth, the precursor's) of the last cycle, or of most of the last ones where they swing. One usually is after some dose, so a real film may be impure. Growth doesn't count as self-limited where a longer dose of the precursor, or of a co-reactant with Al or Zn, was found to raise the deposit steeply, to several layers. All four functionals put every checked deposition from a halide, a carbonyl or RuO4 too far uphill, by about half of its enthalpy's mean size, so a lack of growth, or etching, may be false even where they agree. This model missed our pass mark against published processes (70% of each outcome right, and temperatures within 50 K, better than guessing their median and 75% in order). So did an earlier version, whose cases guided its changes. It ran at its own doses, on flat faces, and is fitted to no case, but wasn't built blind to any. Growth counted, self-limited or not, at any temperature that the paper tried, unless one foreign solid stayed favoured. The figures are rev-vdW-DF2's. Its new cases are too few for a pass. Of 6 processes that grew the metal, it grew it in 3, but all of those are just old cases with one more dose. In 6 that grew an oxide or a nitride, it grew no metal, but nothing else either. For 7 precursors, its temperatures of decomposition were a mean 219 K from the published ones (42% of the absolute temperature; +162 K with its sign), or 120 K (23%; +40 K) if their carbon can become graphite, against 85 K for guessing their median. Many of the published ones are only upper bounds, and one is disputed. On the old cases, which are no test of the changes, it grew the metal in 19 of the 24 that did (RPBE in 4, and rev-vdW-DF2 in 2 if every adsorbate crowds every other), and wrongly in 3 of the 11 that didn't. It was off by 78 K (16%; +58 K) in 18 lowest reported temperatures of growth, against 47 K for guessing, and by 267 K (50%; +255 K) in 8 of decomposition, or 126 K (24%; +37 K) with graphite, against 86 K. Temperatures outside 50 to 650 °C count as those ends, and without graphite 9 of the 15 precursors didn't decompose below 650 °C. Most of the processes that grew the metal burn the ligands of Ru, Rh or Ir, and none confirms the model's growth from a chloride, or of a silicide or an aluminide. The model also missed our pass mark on published processes for Co, Cu, Ni, Pt, W and four nitrides, with no silicide or aluminide among them. They were listed beforehand, but the model was then changed after runs on closely related cycles, and a few weren't calculated. In rev-vdW-DF2 it grew the metal in 13 of 15 that did (7 if every adsorbate crowds every other, and 4 in RPBE), though two of those were only a Cu precursor's own decomposition. The count stayed at 13 until more of nitrogen's steps were added, which made it 14, but that came after these results had been seen, so the gain is no test. It grew the metal in just 2 of 12 more that had been set aside as poorer tests. It grew a conducting nitride in 2 of 10 that did, and only from 450 °C. Of 28 that gave an oxide, another nitride or nothing, it wrongly grew the conductor in 11 (4 with that crowding), and nothing in 14. With O₂ or O₃ as the only co-reactant, all 12 processes of Co, Cu, Ni and W really gave oxides, but it gave the metal in 7. It was off by a mean 122 K (23% of the absolute temperature; +89 K with its sign) in 11 lowest reported temperatures of growth, most of all on the nitrides, against 79 K for guessing their median. In 11 temperatures of decomposition, many only bounds and none on Cu or Ni, it was off by 264 K (51%; +264 K), or 135 K (26%; +84 K) with graphite, against 66 K. Those figures count as 650 °C the 2 that didn't grow below that, and the 7 that didn't decompose (1 with graphite)."], "members": [{"member": "Rh(100)", "note": "No temperature can be given in rev-vdW-DF2, r²SCAN+rVV10, optB88-vdW and RPBE. The precursor's carbon has no sink in the model's main runs, so any that stays shuts the face, and limits the growth by assumption. A lack of deposition by the precursor alone, or a window's upper end, is therefore no sign that it's stable. In the other limit, if its carbon can also become graphite with no barrier, which may be too easy, the precursor alone first goes on depositing at 175 °C in rev-vdW-DF2. Only bare C atoms and chains become graphite, so any other fragments can jam the face, and delay that by over 100 K. Near or below the simulated amounts of C*, DFT's layers rebuild the face or react, so their saturation is unsure, and a real face may go on reacting."}, {"member": "Rh(111)", "note": "With shared crowding, 473 K. The precursor's carbon has no sink in the model's main runs, so any that stays shuts the face, and limits the growth by assumption. A lack of deposition by the precursor alone, or a window's upper end, is therefore no sign that it's stable. In the other limit, if its carbon can also become graphite with no barrier, which may be too easy, the precursor alone first goes on depositing at 200 °C in rev-vdW-DF2. Only bare C atoms and chains become graphite, so any other fragments can jam the face, and delay that by over 100 K.", "rev-vdW-DF2": 498.0, "r²SCAN+rVV10": 498.0, "optB88-vdW": 473.0, "RPBE": 473.0}, {"member": "Rh(211)", "note": "With shared crowding, 523 K. In the model all sites are alike, and each fragment and top has the best place that was found, so on this face every site can act as the step's edge, and the terraces have no paths of their own. As the precursor lands, a ligand already lets go of much of its hold on the metal, so its binding includes that, and its first barriers aren't those of the whole molecule. Whether a search finds such a form is partly chance, and can make similar precursors' binding differ by over 2 eV. The precursor's carbon has no sink in the model's main runs, so any that stays shuts the face, and limits the growth by assumption. A lack of deposition by the precursor alone, or a window's upper end, is therefore no sign that it's stable. In the other limit, if its carbon can also become graphite with no barrier, which may be too easy, the precursor alone first goes on depositing at 200 °C in rev-vdW-DF2. Only bare C atoms and chains become graphite, so any other fragments can jam the face, and delay that by over 100 K.", "rev-vdW-DF2": 723.0, "r²SCAN+rVV10": 748.0, "optB88-vdW": 548.0, "RPBE": 723.0}], "agreement": {"all methods but RPBE": {"on_each_member's_sign": {"agree": 2, "disagree": 0}, "on_each_pair's_order": {"agree": 1, "disagree": 0}}, "all methods": {"on_each_member's_sign": {"agree": 2, "disagree": 0}, "on_each_pair's_order": {"agree": 1, "disagree": 0}}, "r²SCAN+rVV10 against rev-vdW-DF2": {"on_each_member's_sign": {"agree": 2, "disagree": 0}, "on_each_pair's_order": {"agree": 1, "disagree": 0}, "mean_difference": 12.5, "mean_absolute_difference_as_percent_of_the_mean_size": 2.0, "mean_absolute_difference_in_changes_between_members_as_percent_of_their_mean_size": 11.1}, "optB88-vdW against rev-vdW-DF2": {"on_each_member's_sign": {"agree": 2, "disagree": 0}, "on_each_pair's_order": {"agree": 1, "disagree": 0}, "mean_difference": -100.0, "mean_absolute_difference_as_percent_of_the_mean_size": 16.4, "mean_absolute_difference_in_changes_between_members_as_percent_of_their_mean_size": 66.7}, "RPBE against rev-vdW-DF2": {"on_each_member's_sign": {"agree": 2, "disagree": 0}, "on_each_pair's_order": {"agree": 1, "disagree": 0}, "mean_difference": -12.5, "mean_absolute_difference_as_percent_of_the_mean_size": 2.0, "mean_absolute_difference_in_changes_between_members_as_percent_of_their_mean_size": 11.1}}}, {"quantity": "the lowest temperature at which one dose of the precursor by itself leaves a C atom a nm² in broken ligands, in K", "methods_and_checks": ["Our own mean-field simulations of thermal ALD on one face of the film, every 25 °C from 50 to 650 °C, with rate constants from plane-wave DFT: rev-vdW-DF2's structures and vibrations, and each functional's single points. Doses are 10 Pa of the precursor for 2 s and 100 Pa of each co-reactant for 10 s. optB88-vdW is close kin to rev-vdW-DF2, and RPBE has no dispersion, which can give a molecule a false barrier to landing. The model has only the film's own surface and buries free carbon only where a quantity says so, so it can miss the decomposition that ends a real window. It assumes that by-products never return, so that an uphill cycle can run, that a dose of Si or B limits itself, and that just one layer of a compound film can react in a cycle, and mixes freely. It also assumes that H and a co-reactant's own species don't crowd the precursor's, though in DFT's layers they do. Many windows rest on that, so a note gives rev-vdW-DF2's value with shared crowding where it differs. Each cycle has its own list of steps, whose choice can change a carbon-bearing precursor's growth hundreds of times, and decide whether there is any. A full layer can jam, since a step's products need their whole size in it, which can give a false lack of growth. Growth can be very sensitive to those sizes: making one residue 7% smaller cut one cycle's a hundredfold, and giving fragments that differ only in H their own sizes, in place of one, moved some onsets by over 200 K, in several functionals alike. Growth counts as the film's where it's near its composition, the precursor doesn't go on depositing with its residues, and no one foreign solid stays favoured, with over one atom a nm² of its foreign elements on the face, through all the doses (in unlimited growth, the precursor's) of the last cycle, or of most of the last ones where they swing. One usually is after some dose, so a real film may be impure. Growth doesn't count as self-limited where a longer dose of the precursor, or of a co-reactant with Al or Zn, was found to raise the deposit steeply, to several layers. All four functionals put every checked deposition from a halide, a carbonyl or RuO4 too far uphill, by about half of its enthalpy's mean size, so a lack of growth, or etching, may be false even where they agree. This model missed our pass mark against published processes (70% of each outcome right, and temperatures within 50 K, better than guessing their median and 75% in order). So did an earlier version, whose cases guided its changes. It ran at its own doses, on flat faces, and is fitted to no case, but wasn't built blind to any. Growth counted, self-limited or not, at any temperature that the paper tried, unless one foreign solid stayed favoured. The figures are rev-vdW-DF2's. Its new cases are too few for a pass. Of 6 processes that grew the metal, it grew it in 3, but all of those are just old cases with one more dose. In 6 that grew an oxide or a nitride, it grew no metal, but nothing else either. For 7 precursors, its temperatures of decomposition were a mean 219 K from the published ones (42% of the absolute temperature; +162 K with its sign), or 120 K (23%; +40 K) if their carbon can become graphite, against 85 K for guessing their median. Many of the published ones are only upper bounds, and one is disputed. On the old cases, which are no test of the changes, it grew the metal in 19 of the 24 that did (RPBE in 4, and rev-vdW-DF2 in 2 if every adsorbate crowds every other), and wrongly in 3 of the 11 that didn't. It was off by 78 K (16%; +58 K) in 18 lowest reported temperatures of growth, against 47 K for guessing, and by 267 K (50%; +255 K) in 8 of decomposition, or 126 K (24%; +37 K) with graphite, against 86 K. Temperatures outside 50 to 650 °C count as those ends, and without graphite 9 of the 15 precursors didn't decompose below 650 °C. Most of the processes that grew the metal burn the ligands of Ru, Rh or Ir, and none confirms the model's growth from a chloride, or of a silicide or an aluminide. The model also missed our pass mark on published processes for Co, Cu, Ni, Pt, W and four nitrides, with no silicide or aluminide among them. They were listed beforehand, but the model was then changed after runs on closely related cycles, and a few weren't calculated. In rev-vdW-DF2 it grew the metal in 13 of 15 that did (7 if every adsorbate crowds every other, and 4 in RPBE), though two of those were only a Cu precursor's own decomposition. The count stayed at 13 until more of nitrogen's steps were added, which made it 14, but that came after these results had been seen, so the gain is no test. It grew the metal in just 2 of 12 more that had been set aside as poorer tests. It grew a conducting nitride in 2 of 10 that did, and only from 450 °C. Of 28 that gave an oxide, another nitride or nothing, it wrongly grew the conductor in 11 (4 with that crowding), and nothing in 14. With O₂ or O₃ as the only co-reactant, all 12 processes of Co, Cu, Ni and W really gave oxides, but it gave the metal in 7. It was off by a mean 122 K (23% of the absolute temperature; +89 K with its sign) in 11 lowest reported temperatures of growth, most of all on the nitrides, against 79 K for guessing their median. In 11 temperatures of decomposition, many only bounds and none on Cu or Ni, it was off by 264 K (51%; +264 K), or 135 K (26%; +84 K) with graphite, against 66 K. Those figures count as 650 °C the 2 that didn't grow below that, and the 7 that didn't decompose (1 with graphite)."], "members": [{"member": "Rh(100)", "note": "Perhaps lower in rev-vdW-DF2, r²SCAN+rVV10, optB88-vdW and RPBE. The precursor's carbon has no sink in the model's main runs, so any that stays shuts the face, and limits the growth by assumption. A lack of deposition by the precursor alone, or a window's upper end, is therefore no sign that it's stable. In the other limit, if its carbon can also become graphite with no barrier, which may be too easy, the precursor alone first goes on depositing at 175 °C in rev-vdW-DF2. Only bare C atoms and chains become graphite, so any other fragments can jam the face, and delay that by over 100 K. Near or below the simulated amounts of C*, DFT's layers rebuild the face or react, so their saturation is unsure, and a real face may go on reacting.", "rev-vdW-DF2": 323.0, "r²SCAN+rVV10": 323.0, "optB88-vdW": 323.0, "RPBE": 323.0}, {"member": "Rh(111)", "note": "Perhaps lower in rev-vdW-DF2, r²SCAN+rVV10, optB88-vdW and RPBE. The precursor's carbon has no sink in the model's main runs, so any that stays shuts the face, and limits the growth by assumption. A lack of deposition by the precursor alone, or a window's upper end, is therefore no sign that it's stable. In the other limit, if its carbon can also become graphite with no barrier, which may be too easy, the precursor alone first goes on depositing at 200 °C in rev-vdW-DF2. Only bare C atoms and chains become graphite, so any other fragments can jam the face, and delay that by over 100 K.", "rev-vdW-DF2": 323.0, "r²SCAN+rVV10": 323.0, "optB88-vdW": 323.0, "RPBE": 323.0}, {"member": "Rh(211)", "note": "Perhaps lower in rev-vdW-DF2, r²SCAN+rVV10, optB88-vdW and RPBE. In the model all sites are alike, and each fragment and top has the best place that was found, so on this face every site can act as the step's edge, and the terraces have no paths of their own. As the precursor lands, a ligand already lets go of much of its hold on the metal, so its binding includes that, and its first barriers aren't those of the whole molecule. Whether a search finds such a form is partly chance, and can make similar precursors' binding differ by over 2 eV. The precursor's carbon has no sink in the model's main runs, so any that stays shuts the face, and limits the growth by assumption. A lack of deposition by the precursor alone, or a window's upper end, is therefore no sign that it's stable. In the other limit, if its carbon can also become graphite with no barrier, which may be too easy, the precursor alone first goes on depositing at 200 °C in rev-vdW-DF2. Only bare C atoms and chains become graphite, so any other fragments can jam the face, and delay that by over 100 K.", "rev-vdW-DF2": 323.0, "r²SCAN+rVV10": 323.0, "optB88-vdW": 323.0, "RPBE": 323.0}], "agreement": {"all methods but RPBE": {"on_each_member's_sign": {"agree": 3, "disagree": 0}, "on_each_pair's_order": {"agree": 0, "disagree": 0, "too_close_to_tell": 3}}, "all methods": {"on_each_member's_sign": {"agree": 3, "disagree": 0}, "on_each_pair's_order": {"agree": 0, "disagree": 0, "too_close_to_tell": 3}}, "r²SCAN+rVV10 against rev-vdW-DF2": {"on_each_member's_sign": {"agree": 3, "disagree": 0}, "on_each_pair's_order": {"agree": 0, "disagree": 0, "too_close_to_tell": 3}, "mean_difference": 0.0, "mean_absolute_difference_as_percent_of_the_mean_size": 0.0, "mean_absolute_difference_in_changes_between_members_as_percent_of_their_mean_size": null}, "optB88-vdW against rev-vdW-DF2": {"on_each_member's_sign": {"agree": 3, "disagree": 0}, "on_each_pair's_order": {"agree": 0, "disagree": 0, "too_close_to_tell": 3}, "mean_difference": 0.0, "mean_absolute_difference_as_percent_of_the_mean_size": 0.0, "mean_absolute_difference_in_changes_between_members_as_percent_of_their_mean_size": null}, "RPBE against rev-vdW-DF2": {"on_each_member's_sign": {"agree": 3, "disagree": 0}, "on_each_pair's_order": {"agree": 0, "disagree": 0, "too_close_to_tell": 3}, "mean_difference": 0.0, "mean_absolute_difference_as_percent_of_the_mean_size": 0.0, "mean_absolute_difference_in_changes_between_members_as_percent_of_their_mean_size": null}}}, {"quantity": "the lowest temperature at which the precursor by itself goes on depositing if its carbon can also become graphite with no barrier, in K", "methods_and_checks": ["Our own mean-field simulations of thermal ALD on one face of the film, every 25 °C from 50 to 650 °C, with rate constants from plane-wave DFT: rev-vdW-DF2's structures and vibrations, and each functional's single points. Doses are 10 Pa of the precursor for 2 s and 100 Pa of each co-reactant for 10 s. optB88-vdW is close kin to rev-vdW-DF2, and RPBE has no dispersion, which can give a molecule a false barrier to landing. The model has only the film's own surface and buries free carbon only where a quantity says so, so it can miss the decomposition that ends a real window. It assumes that by-products never return, so that an uphill cycle can run, that a dose of Si or B limits itself, and that just one layer of a compound film can react in a cycle, and mixes freely. It also assumes that H and a co-reactant's own species don't crowd the precursor's, though in DFT's layers they do. Many windows rest on that, so a note gives rev-vdW-DF2's value with shared crowding where it differs. Each cycle has its own list of steps, whose choice can change a carbon-bearing precursor's growth hundreds of times, and decide whether there is any. A full layer can jam, since a step's products need their whole size in it, which can give a false lack of growth. Growth can be very sensitive to those sizes: making one residue 7% smaller cut one cycle's a hundredfold, and giving fragments that differ only in H their own sizes, in place of one, moved some onsets by over 200 K, in several functionals alike. Growth counts as the film's where it's near its composition, the precursor doesn't go on depositing with its residues, and no one foreign solid stays favoured, with over one atom a nm² of its foreign elements on the face, through all the doses (in unlimited growth, the precursor's) of the last cycle, or of most of the last ones where they swing. One usually is after some dose, so a real film may be impure. Growth doesn't count as self-limited where a longer dose of the precursor, or of a co-reactant with Al or Zn, was found to raise the deposit steeply, to several layers. All four functionals put every checked deposition from a halide, a carbonyl or RuO4 too far uphill, by about half of its enthalpy's mean size, so a lack of growth, or etching, may be false even where they agree. This model missed our pass mark against published processes (70% of each outcome right, and temperatures within 50 K, better than guessing their median and 75% in order). So did an earlier version, whose cases guided its changes. It ran at its own doses, on flat faces, and is fitted to no case, but wasn't built blind to any. Growth counted, self-limited or not, at any temperature that the paper tried, unless one foreign solid stayed favoured. The figures are rev-vdW-DF2's. Its new cases are too few for a pass. Of 6 processes that grew the metal, it grew it in 3, but all of those are just old cases with one more dose. In 6 that grew an oxide or a nitride, it grew no metal, but nothing else either. For 7 precursors, its temperatures of decomposition were a mean 219 K from the published ones (42% of the absolute temperature; +162 K with its sign), or 120 K (23%; +40 K) if their carbon can become graphite, against 85 K for guessing their median. Many of the published ones are only upper bounds, and one is disputed. On the old cases, which are no test of the changes, it grew the metal in 19 of the 24 that did (RPBE in 4, and rev-vdW-DF2 in 2 if every adsorbate crowds every other), and wrongly in 3 of the 11 that didn't. It was off by 78 K (16%; +58 K) in 18 lowest reported temperatures of growth, against 47 K for guessing, and by 267 K (50%; +255 K) in 8 of decomposition, or 126 K (24%; +37 K) with graphite, against 86 K. Temperatures outside 50 to 650 °C count as those ends, and without graphite 9 of the 15 precursors didn't decompose below 650 °C. Most of the processes that grew the metal burn the ligands of Ru, Rh or Ir, and none confirms the model's growth from a chloride, or of a silicide or an aluminide. The model also missed our pass mark on published processes for Co, Cu, Ni, Pt, W and four nitrides, with no silicide or aluminide among them. They were listed beforehand, but the model was then changed after runs on closely related cycles, and a few weren't calculated. In rev-vdW-DF2 it grew the metal in 13 of 15 that did (7 if every adsorbate crowds every other, and 4 in RPBE), though two of those were only a Cu precursor's own decomposition. The count stayed at 13 until more of nitrogen's steps were added, which made it 14, but that came after these results had been seen, so the gain is no test. It grew the metal in just 2 of 12 more that had been set aside as poorer tests. It grew a conducting nitride in 2 of 10 that did, and only from 450 °C. Of 28 that gave an oxide, another nitride or nothing, it wrongly grew the conductor in 11 (4 with that crowding), and nothing in 14. With O₂ or O₃ as the only co-reactant, all 12 processes of Co, Cu, Ni and W really gave oxides, but it gave the metal in 7. It was off by a mean 122 K (23% of the absolute temperature; +89 K with its sign) in 11 lowest reported temperatures of growth, most of all on the nitrides, against 79 K for guessing their median. In 11 temperatures of decomposition, many only bounds and none on Cu or Ni, it was off by 264 K (51%; +264 K), or 135 K (26%; +84 K) with graphite, against 66 K. Those figures count as 650 °C the 2 that didn't grow below that, and the 7 that didn't decompose (1 with graphite)."], "members": [{"member": "Rh(100)", "note": "With shared crowding, 498 K. The precursor's carbon has no sink in the model's main runs, so any that stays shuts the face, and limits the growth by assumption. A lack of deposition by the precursor alone, or a window's upper end, is therefore no sign that it's stable. In the other limit, if its carbon can also become graphite with no barrier, which may be too easy, the precursor alone first goes on depositing at 175 °C in rev-vdW-DF2. Only bare C atoms and chains become graphite, so any other fragments can jam the face, and delay that by over 100 K. Near or below the simulated amounts of C*, DFT's layers rebuild the face or react, so their saturation is unsure, and a real face may go on reacting.", "rev-vdW-DF2": 448.0, "r²SCAN+rVV10": 448.0, "optB88-vdW": 448.0, "RPBE": 473.0}, {"member": "Rh(111)", "note": "The precursor's carbon has no sink in the model's main runs, so any that stays shuts the face, and limits the growth by assumption. A lack of deposition by the precursor alone, or a window's upper end, is therefore no sign that it's stable. In the other limit, if its carbon can also become graphite with no barrier, which may be too easy, the precursor alone first goes on depositing at 200 °C in rev-vdW-DF2. Only bare C atoms and chains become graphite, so any other fragments can jam the face, and delay that by over 100 K.", "rev-vdW-DF2": 473.0, "r²SCAN+rVV10": 498.0, "optB88-vdW": 448.0, "RPBE": 448.0}, {"member": "Rh(211)", "note": "In the model all sites are alike, and each fragment and top has the best place that was found, so on this face every site can act as the step's edge, and the terraces have no paths of their own. As the precursor lands, a ligand already lets go of much of its hold on the metal, so its binding includes that, and its first barriers aren't those of the whole molecule. Whether a search finds such a form is partly chance, and can make similar precursors' binding differ by over 2 eV. The precursor's carbon has no sink in the model's main runs, so any that stays shuts the face, and limits the growth by assumption. A lack of deposition by the precursor alone, or a window's upper end, is therefore no sign that it's stable. In the other limit, if its carbon can also become graphite with no barrier, which may be too easy, the precursor alone first goes on depositing at 200 °C in rev-vdW-DF2. Only bare C atoms and chains become graphite, so any other fragments can jam the face, and delay that by over 100 K.", "rev-vdW-DF2": 473.0, "r²SCAN+rVV10": 473.0, "optB88-vdW": 498.0, "RPBE": 448.0}], "agreement": {"all methods but RPBE": {"on_each_member's_sign": {"agree": 3, "disagree": 0}, "on_each_pair's_order": {"agree": 0, "disagree": 0, "too_close_to_tell": 3}}, "all methods": {"on_each_member's_sign": {"agree": 3, "disagree": 0}, "on_each_pair's_order": {"agree": 0, "disagree": 0, "too_close_to_tell": 3}}, "r²SCAN+rVV10 against rev-vdW-DF2": {"on_each_member's_sign": {"agree": 3, "disagree": 0}, "on_each_pair's_order": {"agree": 0, "disagree": 0, "too_close_to_tell": 3}, "mean_difference": 8.33, "mean_absolute_difference_as_percent_of_the_mean_size": 1.8, "mean_absolute_difference_in_changes_between_members_as_percent_of_their_mean_size": null}, "optB88-vdW against rev-vdW-DF2": {"on_each_member's_sign": {"agree": 3, "disagree": 0}, "on_each_pair's_order": {"agree": 0, "disagree": 0, "too_close_to_tell": 3}, "mean_difference": 0.0, "mean_absolute_difference_as_percent_of_the_mean_size": 3.6, "mean_absolute_difference_in_changes_between_members_as_percent_of_their_mean_size": null}, "RPBE against rev-vdW-DF2": {"on_each_member's_sign": {"agree": 3, "disagree": 0}, "on_each_pair's_order": {"agree": 0, "disagree": 0, "too_close_to_tell": 3}, "mean_difference": -8.33, "mean_absolute_difference_as_percent_of_the_mean_size": 5.4, "mean_absolute_difference_in_changes_between_members_as_percent_of_their_mean_size": null}}}, {"quantity": "the width of the film's window of self-limited growth up to 400 °C, in K (25 for each temperature in it)", "methods_and_checks": ["Our own mean-field simulations of thermal ALD on one face of the film, every 25 °C from 50 to 650 °C, with rate constants from plane-wave DFT: rev-vdW-DF2's structures and vibrations, and each functional's single points. Doses are 10 Pa of the precursor for 2 s and 100 Pa of each co-reactant for 10 s. optB88-vdW is close kin to rev-vdW-DF2, and RPBE has no dispersion, which can give a molecule a false barrier to landing. The model has only the film's own surface and buries free carbon only where a quantity says so, so it can miss the decomposition that ends a real window. It assumes that by-products never return, so that an uphill cycle can run, that a dose of Si or B limits itself, and that just one layer of a compound film can react in a cycle, and mixes freely. It also assumes that H and a co-reactant's own species don't crowd the precursor's, though in DFT's layers they do. Many windows rest on that, so a note gives rev-vdW-DF2's value with shared crowding where it differs. Each cycle has its own list of steps, whose choice can change a carbon-bearing precursor's growth hundreds of times, and decide whether there is any. A full layer can jam, since a step's products need their whole size in it, which can give a false lack of growth. Growth can be very sensitive to those sizes: making one residue 7% smaller cut one cycle's a hundredfold, and giving fragments that differ only in H their own sizes, in place of one, moved some onsets by over 200 K, in several functionals alike. Growth counts as the film's where it's near its composition, the precursor doesn't go on depositing with its residues, and no one foreign solid stays favoured, with over one atom a nm² of its foreign elements on the face, through all the doses (in unlimited growth, the precursor's) of the last cycle, or of most of the last ones where they swing. One usually is after some dose, so a real film may be impure. Growth doesn't count as self-limited where a longer dose of the precursor, or of a co-reactant with Al or Zn, was found to raise the deposit steeply, to several layers. All four functionals put every checked deposition from a halide, a carbonyl or RuO4 too far uphill, by about half of its enthalpy's mean size, so a lack of growth, or etching, may be false even where they agree. This model missed our pass mark against published processes (70% of each outcome right, and temperatures within 50 K, better than guessing their median and 75% in order). So did an earlier version, whose cases guided its changes. It ran at its own doses, on flat faces, and is fitted to no case, but wasn't built blind to any. Growth counted, self-limited or not, at any temperature that the paper tried, unless one foreign solid stayed favoured. The figures are rev-vdW-DF2's. Its new cases are too few for a pass. Of 6 processes that grew the metal, it grew it in 3, but all of those are just old cases with one more dose. In 6 that grew an oxide or a nitride, it grew no metal, but nothing else either. For 7 precursors, its temperatures of decomposition were a mean 219 K from the published ones (42% of the absolute temperature; +162 K with its sign), or 120 K (23%; +40 K) if their carbon can become graphite, against 85 K for guessing their median. Many of the published ones are only upper bounds, and one is disputed. On the old cases, which are no test of the changes, it grew the metal in 19 of the 24 that did (RPBE in 4, and rev-vdW-DF2 in 2 if every adsorbate crowds every other), and wrongly in 3 of the 11 that didn't. It was off by 78 K (16%; +58 K) in 18 lowest reported temperatures of growth, against 47 K for guessing, and by 267 K (50%; +255 K) in 8 of decomposition, or 126 K (24%; +37 K) with graphite, against 86 K. Temperatures outside 50 to 650 °C count as those ends, and without graphite 9 of the 15 precursors didn't decompose below 650 °C. Most of the processes that grew the metal burn the ligands of Ru, Rh or Ir, and none confirms the model's growth from a chloride, or of a silicide or an aluminide. The model also missed our pass mark on published processes for Co, Cu, Ni, Pt, W and four nitrides, with no silicide or aluminide among them. They were listed beforehand, but the model was then changed after runs on closely related cycles, and a few weren't calculated. In rev-vdW-DF2 it grew the metal in 13 of 15 that did (7 if every adsorbate crowds every other, and 4 in RPBE), though two of those were only a Cu precursor's own decomposition. The count stayed at 13 until more of nitrogen's steps were added, which made it 14, but that came after these results had been seen, so the gain is no test. It grew the metal in just 2 of 12 more that had been set aside as poorer tests. It grew a conducting nitride in 2 of 10 that did, and only from 450 °C. Of 28 that gave an oxide, another nitride or nothing, it wrongly grew the conductor in 11 (4 with that crowding), and nothing in 14. With O₂ or O₃ as the only co-reactant, all 12 processes of Co, Cu, Ni and W really gave oxides, but it gave the metal in 7. It was off by a mean 122 K (23% of the absolute temperature; +89 K with its sign) in 11 lowest reported temperatures of growth, most of all on the nitrides, against 79 K for guessing their median. In 11 temperatures of decomposition, many only bounds and none on Cu or Ni, it was off by 264 K (51%; +264 K), or 135 K (26%; +84 K) with graphite, against 66 K. Those figures count as 650 °C the 2 that didn't grow below that, and the 7 that didn't decompose (1 with graphite)."], "members": [{"member": "Rh(100)", "note": "The precursor's carbon has no sink in the model's main runs, so any that stays shuts the face, and limits the growth by assumption. A lack of deposition by the precursor alone, or a window's upper end, is therefore no sign that it's stable. In the other limit, if its carbon can also become graphite with no barrier, which may be too easy, the precursor alone first goes on depositing at 175 °C in rev-vdW-DF2. Only bare C atoms and chains become graphite, so any other fragments can jam the face, and delay that by over 100 K. Near or below the simulated amounts of C*, DFT's layers rebuild the face or react, so their saturation is unsure, and a real face may go on reacting.", "rev-vdW-DF2": 0.0, "r²SCAN+rVV10": 0.0, "optB88-vdW": 0.0, "RPBE": 0.0}, {"member": "Rh(111)", "note": "With shared crowding, 0 K. The precursor's own deposition leaves 0 K of rev-vdW-DF2's window if its carbon can also become graphite with no barrier. At 250 °C rev-vdW-DF2 favours solid C after Rh(CH2CHCH2)(CO)2, by 1.20 eV an atom. The model keeps such atoms on top, for another dose to remove, so a real film may be less pure, or that solid. The precursor's carbon has no sink in the model's main runs, so any that stays shuts the face, and limits the growth by assumption. A lack of deposition by the precursor alone, or a window's upper end, is therefore no sign that it's stable. In the other limit, if its carbon can also become graphite with no barrier, which may be too easy, the precursor alone first goes on depositing at 200 °C in rev-vdW-DF2. Only bare C atoms and chains become graphite, so any other fragments can jam the face, and delay that by over 100 K. Growth counts as self-limited at 250 °C in rev-vdW-DF2, though it's unlimited at a lower temperature. Only thresholds tell the two apart, so it may still rise in step with the dose.", "r²SCAN+rVV10": 0.0, "optB88-vdW": 0.0, "RPBE": 0.0}, {"member": "Rh(211)", "note": "With shared crowding, 0 K. The precursor's own deposition leaves 0 K of rev-vdW-DF2's window if its carbon can also become graphite with no barrier. At 375 °C rev-vdW-DF2 favours solid C after Rh(CH2CHCH2)(CO)2, by 1.14 eV an atom. The model keeps such atoms on top, for another dose to remove, so a real film may be less pure, or that solid. In the model all sites are alike, and each fragment and top has the best place that was found, so on this face every site can act as the step's edge, and the terraces have no paths of their own. As the precursor lands, a ligand already lets go of much of its hold on the metal, so its binding includes that, and its first barriers aren't those of the whole molecule. Whether a search finds such a form is partly chance, and can make similar precursors' binding differ by over 2 eV. The precursor's carbon has no sink in the model's main runs, so any that stays shuts the face, and limits the growth by assumption. A lack of deposition by the precursor alone, or a window's upper end, is therefore no sign that it's stable. In the other limit, if its carbon can also become graphite with no barrier, which may be too easy, the precursor alone first goes on depositing at 200 °C in rev-vdW-DF2. Only bare C atoms and chains become graphite, so any other fragments can jam the face, and delay that by over 100 K.", "rev-vdW-DF2": 100.0, "r²SCAN+rVV10": 125.0, "optB88-vdW": 50.0, "RPBE": 150.0}]}]}